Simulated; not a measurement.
{"series": "Ti at the Σ5 (210)[001] symmetric tilt boundary of fcc metals", "what_changes": "the host", "about": "These values are gathered from the members' own records, and the series may have further members that aren't given here. A pair of members is compared in the methods that have both. The methods disagree on it if two put it in opposite orders, each by more than any stated margin, and it's otherwise too close to tell if one is within that margin. Signs are counted likewise. A percentage is null where the mean size is within the margin. Agreement between methods doesn't show that they're right.", "quantities": [{"quantity": "segregation energy, in eV: the guest's lowest form at the boundary less its lowest in the bulk, so negative where it's bound", "methods_and_checks": ["r²SCAN relaxations, from a learned potential's search, with the other methods as single points on those structures, scaled to their own lattices. They're at 0 K, with one guest in a small periodic cell. In our tests on 14 cases in metals, twice the area moved the lowest segregation energy by 0.04 eV on average (6% of the mean size, and at most 0.20 eV), and the change in the work of separation by 0.05 eV on average (5% of the mean size, and at most 0.39 eV). Harder searches on other potentials found a form over 0.05 eV lower, in the bulk or at the boundary, in none of 40 random cases, and on the faces in 1 of 40. This sort missed its lab check, of segregation energies in metals. Differences between guests' enthalpies in one metal were off by 0.43 eV, or 139% of their measured size. The median of three of our higher-energy boundaries stood for a polycrystal. Ours is the lowest site's energy at 0 K, while a measurement is made hot, and averages over many sites."], "members": [{"member": "Al", "note": "In our tests transition metals in aluminium still felt their images in cells of this size, so the values may be off by about 0.1 eV, which can be all of a weak binding.", "r²SCAN": -0.19, "PBEsol": -0.13, "RPBE": -0.12}, {"member": "Cu", "r²SCAN": -0.39, "PBEsol": -0.39, "RPBE": -0.29}, {"member": "Rh", "r²SCAN": -0.07, "PBEsol": -0.08, "RPBE": -0.07}, {"member": "Ir", "r²SCAN": -0.12, "PBEsol": -0.12, "RPBE": -0.11}], "agreement": {"margin": 0.05, "all methods": {"on_each_member's_sign": {"agree": 4, "disagree": 0}, "on_each_pair's_order": {"agree": 3, "disagree": 0, "too_close_to_tell": 3}}, "PBEsol against r²SCAN": {"on_each_member's_sign": {"agree": 4, "disagree": 0}, "on_each_pair's_order": {"agree": 3, "disagree": 0, "too_close_to_tell": 3}, "mean_difference": 0.0125, "mean_absolute_difference_as_percent_of_the_mean_size": 9.1, "mean_absolute_difference_in_changes_between_members_as_percent_of_their_mean_size": 20.4}, "RPBE against r²SCAN": {"on_each_member's_sign": {"agree": 4, "disagree": 0}, "on_each_pair's_order": {"agree": 3, "disagree": 0, "too_close_to_tell": 3}, "mean_difference": 0.045, "mean_absolute_difference_as_percent_of_the_mean_size": 23.4, "mean_absolute_difference_in_changes_between_members_as_percent_of_their_mean_size": 35.0}}}, {"quantity": "change in the ideal work of separation, in eV for each guest, when the boundary is parted into two free faces, with the guest in its lowest form on or just under either face", "methods_and_checks": ["r²SCAN relaxations, from a learned potential's search, with the other methods as single points on those structures, scaled to their own lattices. They're at 0 K, with one guest in a small periodic cell. In our tests on 14 cases in metals, twice the area moved the lowest segregation energy by 0.04 eV on average (6% of the mean size, and at most 0.20 eV), and the change in the work of separation by 0.05 eV on average (5% of the mean size, and at most 0.39 eV). Harder searches on other potentials found a form over 0.05 eV lower, in the bulk or at the boundary, in none of 40 random cases, and on the faces in 1 of 40. This sort passed its lab check, of the sign of a guest's effect on cohesion in metals. Most of those measurements are loose, and the size of the change is unchecked."], "members": [{"member": "Al", "note": "In our tests transition metals in aluminium still felt their images in cells of this size, so the values may be off by about 0.1 eV, which can be all of a weak binding.", "r²SCAN": 0.25, "PBEsol": 0.23, "RPBE": 0.23}, {"member": "Cu", "r²SCAN": 0.08, "PBEsol": 0.08, "RPBE": 0.0}, {"member": "Rh", "note": "In r²SCAN, on the faces, the cell without the guest is magnetic, which may be an artefact.", "r²SCAN": -0.22, "PBEsol": -0.2, "RPBE": -0.2}, {"member": "Ir", "note": "So its faces are metastable, and the value of a guest that disturbs them is unsure by up to about 0.5 eV.", "r²SCAN": -0.17, "PBEsol": -0.16, "RPBE": -0.16}], "agreement": {"margin": 0.05, "all methods": {"on_each_member's_sign": {"agree": 3, "disagree": 0, "too_close_to_tell": 1}, "on_each_pair's_order": {"agree": 5, "disagree": 0, "too_close_to_tell": 1}}, "PBEsol against r²SCAN": {"on_each_member's_sign": {"agree": 4, "disagree": 0}, "on_each_pair's_order": {"agree": 5, "disagree": 0, "too_close_to_tell": 1}, "mean_difference": 0.0025, "mean_absolute_difference_as_percent_of_the_mean_size": 6.9, "mean_absolute_difference_in_changes_between_members_as_percent_of_their_mean_size": 7.8}, "RPBE against r²SCAN": {"on_each_member's_sign": {"agree": 3, "disagree": 0, "too_close_to_tell": 1}, "on_each_pair's_order": {"agree": 5, "disagree": 0, "too_close_to_tell": 1}, "mean_difference": -0.0175, "mean_absolute_difference_as_percent_of_the_mean_size": 18.1, "mean_absolute_difference_in_changes_between_members_as_percent_of_their_mean_size": 19.9}}}]}